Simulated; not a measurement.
{"formula": "Hf3Rh4Ge2Si2", "space_group": "Immm", "property": "Bader charges", "method": {"name": "r²SCAN, with Bader's analysis of the density", "program": "our DFT code", "known_error": "In our tests on over 100 crystals, our DFT code's and VASP's mean charges of an element differed by 0.01 e in the median, and by about 0.3 e at most, in perchlorates, where our DFT code's match a calculation with all the electrons."}, "notes": ["A Bader charge is not an oxidation state: in a salt it's usually smaller, and in an alloy it also counts how the atoms share the space.", "Our own script averages the atoms' charges, and gives any maximum of the density on a bond between two like atoms of a non-metal or metalloid to those atoms.", "Electrons between the atoms, as in an electride, count as an atom's unless the density has a maximum there.", "The values leave out spin–orbit coupling."], "structure": {"cell": {"a": 3.816, "b": 6.871, "c": 13.207}, "sites": [["Hf", "2a", 0, 0, 0], ["Hf", "4j", 0.5, 0, 0.3742], ["Rh", "8l", 0, 0.2975, 0.3238], ["Ge", "4h", 0, 0.196, 0.5], ["Si", "4i", 0, 0, 0.2167]], "relaxed_in": "r²SCAN", "starting_structure": "a guess, made by putting other elements into another crystal's structure, and relaxing or resizing it with learned potentials"}, "values": {"mean_charges_e": {"Hf": 1.72, "Rh": -1.01, "Ge": -0.91, "Si": 0.35}, "mean_basin_volumes_Å3": {"Hf": 13.6, "Rh": 17.7, "Ge": 18.9, "Si": 11.9}}, "ground_state": {"method": "r²SCAN", "program": "our DFT code", "energy_above_hull_meV_per_atom": 4, "magnetic_order": "none"}, "run_times": {"this_property": ["Our DFT code, r²SCAN single point with Bader charges (11 atoms, 540 k-points): 60 s on 4 vCPUs (AMD EPYC)."]}}